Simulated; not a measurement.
{"formula": "FrGdZnS3", "space_group": "Cmcm", "property": "refractive index and optical absorption", "method": {"name": "r²SCAN+rVV10 by independent particles, moved to HSE06's gap, without excitons, local fields, phonons or spin–orbit coupling", "program": "dft", "known_error": "We have no test on magnets, and in our tests on 54 other crystals with direct gaps over 1.2 eV, it missed the refractive index measured below the gap by 3% on average."}, "notes": ["In a magnet one shift for all transitions is crude, and those within an ion's own shell, which colour many such crystals, are missing. r²SCAN+rVV10 misplaces the f levels of Gd, so the transitions from or to them are unreliable.", "The onsets share the error of HSE06's gap. In our tests on 150 semiconductors to which it gave 1 to 4 eV, HSE06 missed the measured gap by 0.3 eV on average, and was up to about 1 eV too narrow in ionic ones.", "The remaining notes are on the crystal's structure and ground state.", "Nearly all the compounds of Fr from which the hull is built are copies of like elements' compounds, so a missing competing phase is likelier than usual.", "The gap in r²SCAN+rVV10 is typically 20 to 30% too narrow, by our tests.", "r²SCAN+rVV10 can choose the wrong magnetic order, or give one to a crystal that really has none."], "values": {"refractive_index_at_long_wavelengths": 2.19, "electronic_permittivity": 4.79, "refractive_index_at_589_nm": 2.28, "refractive_index_at_589_nm_by_polarisation": {"along a": 2.32, "along b": 2.2, "along c": 2.32}, "birefringence_at_long_wavelengths": 0.095, "birefringence_at_589_nm": 0.116, "abbe_number": 17, "onset_of_direct_absorption_at_1_per_μm_eV": 3.76, "onset_above_band_gap_eV": 0.13, "onset_of_direct_absorption_at_10_per_μm_eV": 4.01, "direct_absorption_at_589_nm_per_μm": 0, "efficiency_of_an_ideal_solar_cell_0.5_μm_thick_by_direct_absorption_percent": 0.4}, "structure": {"cell": {"a": 4.033, "b": 15.574, "c": 10.632}, "sites": [["Fr", "4c", 0, 0.2618, 0.25], ["Gd", "4a", 0, 0, 0], ["Zn", "4c", 0, 0.5411, 0.25], ["S", "4c", 0, 0.9519, 0.25], ["S", "8f", 0, 0.3857, 0.562]], "relaxed_in": "r²SCAN+rVV10", "starting_structure": "a guess, made by putting other elements into another crystal's structure, with its cell estimated from like compounds, by learned potentials and a fit to DFT's volumes"}, "ground_state": {"method": "r²SCAN+rVV10", "program": "dft", "energy_above_hull_meV_per_atom": 0, "magnetic_order": "antiferromagnetic"}, "notes_on_the_results": {"notes": ["Every transition is moved up by 0.61 eV, which makes the least direct gap 3.69 eV, as in HSE06. The band gap in HSE06 is 3.63 eV, and without phonons nothing is absorbed between the two.", "The transition across r²SCAN+rVV10's least direct gap is weak: its Kane energy 2|p|²/m is 0.11 eV, as a mean over polarisations (0.32 along a, 0.00 along b and 0.00 along c). The first transition at that point whose mean Kane energy is 1 eV or more lies 0.10 eV higher.", "Some polarisation reaches 1 per μm at 3.71 eV, and at 3.79 eV all of them do, a spread of 0.08 eV. By axis, it is first reached at 3.71 eV along a, 3.79 eV along b and 3.79 eV along c.", "Up to 11 eV, the mean ε₂, smoothed by 0.1 eV, has peaks of 5.7 at 5.1 eV, 6.5 at 5.9 eV and 6.8 at 7.4 eV."]}, "run_times": {"this_property": ["HSE06 single point with band energies (24 atoms, 6 k-points, bands at 4 k-points, spin-polarised): 39 s on 32 vCPUs (Intel Xeon).", "r²SCAN+rVV10 single point with independent-particle optics, 2 runs (24 atoms, 72 k-points, spin-polarised): 3.5 min (1 k-point for the optics, 99 empty bands) and 84 min (167 empty bands, k·p interpolation between the k-points) on 16 vCPUs (Intel Xeon).", "Together these used 24 vCPU-hours."]}}